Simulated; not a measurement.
{"material": "P-4m2 InGaP₂(100) [zincblende (110)] on Fm-3m ZrO₂(110)", "family": "junctions of semiconductors and insulators", "design": {"substrate": "ZrO2 Fm-3m", "film": "InGaP2", "fit": 1}, "method": "One abrupt interface between two stoichiometric slabs in vacuum, at 0 K, with the film strained to the substrate. Indices are on the axes of each space group's standard setting. Each crystal was relaxed beforehand in r²SCAN+rVV10 in VASP. The learned potential PET-MAD ranked its faces and endings, and with D3 chose the arrangement, and but for magnetic metals and some other magnets set the film's thinning and inner displacements and each slab's far face, which DFT holds as they are. r²SCAN+rVV10 in our DFT code (PAW, 480 eV, dipole correction) relaxed up to 6 Å on each side of the interface, and the same atoms of each slab alone, for up to three pairs of endings. The values are those of the pair with the highest work of separation less the cost of its two cuts, which is the potential's less what the bare slabs gain in DFT. Band edges are those of the unstrained bulk crystals in HSE06, plus any spin–orbit shift from r²SCAN in VASP, lined up by the atoms' potentials in each slab's middle, and followed to the interface along any field there.", "check_against_measurements": {"summary": "The valence offsets were compared with published measurements on 103 pairs, whatever face was measured, and the conduction offsets on 40, many of them derived from measured gaps. They were 0.91 and 0.93 eV off (root mean square). Half of the valence offsets were within 0.38 eV, but 19 missed by over 1 eV, and the worst by 3.9 eV. Sorted afterwards, those with a face that is said to be made neutral by a partly filled plane, or with a warning of a field, did no better than predicting no change, and those with a gap of over 6 eV were about 1.2 eV off. The work and the dipole are unchecked. About a fifth of the library was added after this comparison: most of its magnets, ordered alloys and semimetals, every crystal of over 24 atoms, and those with Pr, Nd or a noble gas.", "properties": {"valence offset": {"bar": "missed, with a mean error in a change of 0.92 eV, against a bar of 0.35 and 1.76 for predicting no change", "least_change_taken_as_resolved": "0.95 eV"}, "conduction offset": {"bar": "missed, with a mean error in a change of 0.70 eV, against a bar of 0.35 and 1.42 for predicting no change", "least_change_taken_as_resolved": "0.95 eV"}}}, "known_limit": "Our DFT code often warns that a k-mesh, which is shifted off Γ, lacks the crystal's symmetry. For 107 bulk crystals with that warning, the HSE06 gaps were within 0.1 eV of VASP's. Its effect on the slabs is untested.", "warnings": ["Under this face, InGaP₂'s ordered cell has planes with unlike shares of In and Ga, where a random alloy's are alike. So its bare levels and the values belong to this ordering and ending, and needn't be the alloy's.", "InGaP₂ is a small ordered cell, which stands for a crystal whose mixed atoms are usually disordered. Its gap and band edges may differ from a random one's by a few tenths of an eV.", "Nothing tests how far the two crystals would react in time, or whether this interface could be grown. Other faces, endings or oxygen contents can give very different values."], "caution": "Some of these results are doubtful; see the notes after them.", "substrate": {"formula": "ZrO2", "space_group": "Fm-3m", "lattice_lengths_A": [5.081, 5.081, 5.081], "face": "(110)", "cells_in_the_ending": 1, "outer_planes_before_relaxing": "ZrO₂, ZrO₂ at 1.8 Å", "on_the_relaxed_bare_face": "each element's outermost atom lies at a depth of 0.0 Å for O and 0.3 Å for Zr", "hse06_gap_eV": 5.0, "r2scan_rvv10_gap_without_spin_orbit_coupling_eV": 3.89, "spin_orbit_coupling_included": true, "bare_ionisation_energy_eV": 6.54, "bare_electron_affinity_eV": 1.55}, "film": {"formula": "InGaP2", "space_group": "P-4m2", "lattice_lengths_A": [3.985, 3.985, 5.709], "face": "(100)", "cells_in_the_ending": 1, "outer_planes_before_relaxing": "GaP, InP at 2.0 Å", "on_the_relaxed_bare_face": "each element's outermost atom lies at a depth of 0.0 Å for P, 0.7 Å for Ga and 2.1 Å for In", "note": "The lattice lengths are the unstrained crystal's, and the bare levels the strained film's.", "hse06_gap_eV": 1.78, "r2scan_rvv10_gap_without_spin_orbit_coupling_eV": 1.39, "spin_orbit_coupling_included": true, "bare_ionisation_energy_eV": 5.83, "bare_electron_affinity_eV": 4.05}, "fit": "3 cells of InGaP₂(100) on 4 of ZrO₂(110), with [011] along [1-10], in 73.0 Å² and 204 atoms; the film is strained by +4.1% and +2.8% in the plane and −1.7% along its normal", "values": {"valence_offset_eV": 3.24, "conduction_offset_eV": 0.02, "work_of_separation_J_per_m2": 0.92, "shortest_distance_across_A": 1.82, "interface_dipole_eV": 2.53, "alignment": "between types I and II, as the two conduction edges are nearly level"}, "standard_errors": {}, "definitions": {"valence_offset_eV": "The film's valence edge less the substrate's.", "conduction_offset_eV": "The film's conduction edge less the substrate's.", "work_of_separation_J_per_m2": "The energy to part the interface into two relaxed slabs, with the film still strained.", "shortest_distance_across_A": "The shortest distance between an atom of the substrate and one of the film.", "interface_dipole_eV": "How far joining raises the film's levels against the substrate's, from where a common vacuum level puts them."}, "search": ["the learned potential PET-MAD, with D3's dispersion, relaxed 32 placings of 2 pairs of endings, and has a work of separation of 1.03 J/m² for this one", "ZrO₂ ends, before relaxing and in one cell of its face, in ZrO₂, ZrO₂ at 1.8 Å", "InGaP₂ ends, before relaxing and in one cell of its face, in GaP, InP at 2.0 Å", "InGaP₂'s indices are on its ordered cell's axes, and its (100) is the (110) face of its parent zincblende"], "other_endings": ["in the same DFT with InGaP₂ ending in InP, GaP at 2.0 Å, which ranks 0.13 J/m² behind: valence offset +2.79 eV, conduction offset −0.42 eV, dipole +1.77 eV and work of separation 0.79 J/m², with a bare ionisation energy of 5.52 eV for InGaP₂ and In–O nearest across (its joined cell's furthest atom, of O, moved 1.38 Å; less sure, for a rearranged joined cell and the start of a reaction or of mixing)"], "bonding": "shortest distance across 1.82 Å (Ga–O, the film's atom first); contacts within 1.17 times their covalent radii and 0.7 Å of both atoms' shortest: Ga–O 2.7 per nm² at 1.82–1.88 Å, P–Zr 2.7 per nm² at 2.78–2.85 Å", "structure": {"cell_A": [[7.185, 0.0, 0.0], [0.0, 10.161, 0.0], [0.0, 0.0, 56.0]], "symbols": "Zr O O Zr O O Zr O O Zr O O Zr O O Zr O O Zr O O Zr O O Zr O O Zr O O Zr O O Zr O O Zr O O Zr O O Zr O O Zr O O Zr O O Zr O O Zr O O Zr O O Zr O O Zr O O Zr O O Zr O O Zr O O Zr O O Zr O O Zr O O Zr O O Zr O O Zr O O Zr O O Zr O O Zr O O Zr O O Zr O O Zr O O Zr O O Zr O O Zr O O Zr O O Zr O O Zr O O Zr O O In P Ga P In P Ga P In P Ga P In P Ga P In P Ga P In P Ga P In P Ga P In P Ga P In P Ga P In P Ga P In P Ga P In P Ga P In P Ga P In P Ga P In P Ga P In P Ga P In P Ga P In P Ga P", "substrate_atoms": 132, "positions_from_the_learned_potential_A": [[0.0, 10.16, 7.04], [1.8, 1.23, 6.77], [1.8, 3.86, 6.77], [1.8, 2.54, 8.43], [0.0, 3.8, 8.61], [0.0, 1.27, 8.61], [7.18, 0.0, 10.48], [1.8, 1.27, 10.4], [1.8, 3.82, 10.4], [1.8, 2.54, 12.19], [0.0, 3.81, 12.19], [0.0, 1.27, 12.19], [0.0, 0.0, 13.99], [1.8, 1.27, 13.99], [1.8, 3.81, 13.99], [1.8, 2.54, 15.79], [0.0, 3.81, 15.79], [0.0, 1.27, 15.79], [0.0, 0.0, 17.58], [1.8, 1.27, 17.58], [1.8, 3.81, 17.58], [1.8, 2.54, 19.38], [0.0, 3.81, 19.38], [0.0, 1.27, 19.38], [0.03, 10.11, 21.12], [1.81, 1.25, 21.1], [1.81, 3.81, 21.31], [1.83, 2.62, 22.93], [6.95, 3.85, 23.09], [0.29, 1.27, 23.11], [7.05, 10.15, 24.69], [3.4, 0.86, 26.32], [1.78, 3.79, 24.62], [0.0, 5.08, 7.04], [1.8, 6.31, 6.77], [1.8, 8.94, 6.77], [1.8, 7.62, 8.43], [0.0, 8.88, 8.61], [0.0, 6.35, 8.61], [7.18, 5.08, 10.48], [1.8, 6.35, 10.4], [1.8, 8.9, 10.4], [1.8, 7.62, 12.19], [0.0, 8.89, 12.19], [0.0, 6.35, 12.19], [0.0, 5.08, 13.99], [1.8, 6.35, 13.99], [1.8, 8.89, 13.99], [1.8, 7.62, 15.79], [0.0, 8.89, 15.79], [0.0, 6.35, 15.79], [0.0, 5.08, 17.58], [1.8, 6.35, 17.58], [1.8, 8.89, 17.58], [1.8, 7.62, 19.38], [0.0, 8.89, 19.38], [0.0, 6.35, 19.38], [7.18, 5.14, 21.15], [1.78, 6.29, 21.05], [1.79, 8.87, 21.22], [1.78, 7.78, 23.13], [7.09, 8.91, 22.95], [0.1, 6.44, 22.94], [0.11, 5.14, 24.74], [1.79, 6.43, 24.91], [1.8, 9.29, 24.63], [3.59, 10.16, 7.04], [5.39, 1.23, 6.77], [5.39, 3.86, 6.77], [5.39, 2.54, 8.43], [3.59, 3.8, 8.61], [3.59, 1.27, 8.61], [3.59, 0.0, 10.48], [5.39, 1.27, 10.4], [5.39, 3.82, 10.4], [5.39, 2.54, 12.19], [3.59, 3.81, 12.19], [3.59, 1.27, 12.19], [3.59, 0.0, 13.99], [5.39, 1.27, 13.99], [5.39, 3.81, 13.99], [5.39, 2.54, 15.79], [3.59, 3.81, 15.79], [3.59, 1.27, 15.79], [3.59, 0.0, 17.58], [5.39, 1.27, 17.58], [5.39, 3.81, 17.58], [5.39, 2.54, 19.38], [3.59, 3.81, 19.38], [3.59, 1.27, 19.38], [3.58, 10.1, 21.14], [5.41, 1.22, 21.31], [5.37, 3.78, 21.1], [5.41, 2.49, 22.91], [3.84, 3.84, 23.14], [3.4, 1.28, 23.08], [3.8, 10.16, 24.7], [5.49, 1.36, 24.61], [6.64, 4.57, 26.44], [3.59, 5.08, 7.04], [5.39, 6.31, 6.77], [5.39, 8.94, 6.77], [5.39, 7.62, 8.43], [3.59, 8.88, 8.61], [3.59, 6.35, 8.61], [3.59, 5.08, 10.48], [5.39, 6.35, 10.4], [5.39, 8.9, 10.4], [5.39, 7.62, 12.19], [3.59, 8.89, 12.19], [3.59, 6.35, 12.19], [3.59, 5.08, 13.99], [5.39, 6.35, 13.99], [5.39, 8.89, 13.99], [5.39, 7.62, 15.79], [3.59, 8.89, 15.79], [3.59, 6.35, 15.79], [3.59, 5.08, 17.58], [5.39, 6.35, 17.58], [5.39, 8.89, 17.58], [5.39, 7.62, 19.38], [3.59, 8.89, 19.38], [3.59, 6.35, 19.38], [3.6, 5.13, 21.13], [5.38, 6.32, 21.24], [5.4, 8.87, 21.1], [5.38, 7.53, 23.05], [3.68, 8.85, 22.92], [3.41, 6.38, 22.94], [3.38, 5.18, 24.7], [5.31, 6.0, 24.55], [5.45, 8.9, 24.81], [3.83, 8.73, 48.68], [1.56, 7.79, 49.23], [0.56, 8.5, 47.18], [5.48, 7.56, 47.18], [4.15, 8.5, 45.16], [1.68, 7.71, 45.19], [0.58, 8.49, 43.23], [5.5, 7.55, 43.23], [4.16, 8.5, 41.27], [1.71, 7.7, 41.27], [0.58, 8.49, 39.31], [5.5, 7.55, 39.31], [4.16, 8.5, 37.35], [1.71, 7.7, 37.35], [0.58, 8.49, 35.39], [5.5, 7.55, 35.39], [4.16, 8.5, 33.44], [1.71, 7.7, 33.43], [0.56, 8.51, 31.5], [5.48, 7.57, 31.47], [4.15, 8.54, 29.45], [1.74, 7.68, 29.57], [0.25, 8.66, 28.07], [5.46, 7.55, 27.53], [6.22, 1.95, 48.68], [3.96, 1.01, 49.23], [2.96, 1.72, 47.18], [0.69, 0.78, 47.18], [6.55, 1.73, 45.16], [4.08, 0.93, 45.19], [2.97, 1.71, 43.23], [0.71, 0.78, 43.23], [6.56, 1.72, 41.27], [4.1, 0.92, 41.27], [2.97, 1.71, 39.31], [0.71, 0.78, 39.31], [6.56, 1.72, 37.35], [4.1, 0.92, 37.35], [2.97, 1.71, 35.39], [0.71, 0.78, 35.39], [6.56, 1.72, 33.44], [4.1, 0.92, 33.43], [2.93, 1.74, 31.51], [0.65, 0.8, 31.42], [6.44, 1.74, 29.41], [4.01, 0.95, 29.58], [2.78, 1.81, 27.73], [0.5, 0.76, 27.4], [1.43, 5.34, 48.68], [6.35, 4.4, 49.23], [5.35, 5.11, 47.18], [3.09, 4.17, 47.18], [1.76, 5.11, 45.16], [6.47, 4.32, 45.19], [5.37, 5.1, 43.23], [3.1, 4.16, 43.23], [1.77, 5.11, 41.27], [6.5, 4.31, 41.27], [5.37, 5.1, 39.31], [3.1, 4.16, 39.31], [1.77, 5.11, 37.35], [6.5, 4.31, 37.35], [5.37, 5.1, 35.39], [3.1, 4.16, 35.39], [1.77, 5.11, 33.44], [6.5, 4.31, 33.43], [5.38, 5.12, 31.5], [3.11, 4.19, 31.44], [1.87, 5.1, 29.35], [6.62, 4.28, 29.66], [5.51, 5.14, 27.8], [3.28, 4.24, 27.38]], "relaxed_positions_A": [[0.0, 10.16, 7.04], [1.8, 1.23, 6.77], [1.8, 3.86, 6.77], [1.8, 2.54, 8.43], [0.0, 3.8, 8.61], [0.0, 1.27, 8.61], [7.18, 0.0, 10.48], [1.8, 1.27, 10.4], [1.8, 3.82, 10.4], [1.8, 2.54, 12.19], [0.0, 3.81, 12.19], [0.0, 1.27, 12.19], [0.0, 0.0, 13.99], [1.8, 1.27, 13.99], [1.8, 3.81, 13.99], [1.8, 2.54, 15.79], [0.0, 3.81, 15.79], [0.0, 1.27, 15.79], [0.0, 0.0, 17.58], [1.8, 1.27, 17.58], [1.8, 3.81, 17.58], [1.8, 2.54, 19.38], [0.0, 3.81, 19.38], [0.0, 1.27, 19.38], [0.02, 10.12, 21.16], [1.8, 1.35, 21.09], [1.81, 3.9, 21.32], [1.83, 2.62, 22.91], [6.97, 3.78, 23.09], [0.33, 1.19, 23.11], [7.05, 10.09, 24.69], [3.4, 0.83, 26.29], [1.79, 3.74, 24.63], [0.0, 5.08, 7.04], [1.8, 6.31, 6.77], [1.8, 8.94, 6.77], [1.8, 7.62, 8.43], [0.0, 8.88, 8.61], [0.0, 6.35, 8.61], [7.18, 5.08, 10.48], [1.8, 6.35, 10.4], [1.8, 8.9, 10.4], [1.8, 7.62, 12.19], [0.0, 8.89, 12.19], [0.0, 6.35, 12.19], [0.0, 5.08, 13.99], [1.8, 6.35, 13.99], [1.8, 8.89, 13.99], [1.8, 7.62, 15.79], [0.0, 8.89, 15.79], [0.0, 6.35, 15.79], [0.0, 5.08, 17.58], [1.8, 6.35, 17.58], [1.8, 8.89, 17.58], [1.8, 7.62, 19.38], [0.0, 8.89, 19.38], [0.0, 6.35, 19.38], [7.16, 5.15, 21.18], [1.78, 6.41, 21.09], [1.79, 8.96, 21.23], [1.78, 7.71, 23.07], [7.06, 8.82, 22.92], [0.11, 6.35, 22.96], [0.12, 5.08, 24.79], [1.78, 6.39, 24.94], [1.8, 9.23, 24.57], [3.59, 10.16, 7.04], [5.39, 1.23, 6.77], [5.39, 3.86, 6.77], [5.39, 2.54, 8.43], [3.59, 3.8, 8.61], [3.59, 1.27, 8.61], [3.59, 0.0, 10.48], [5.39, 1.27, 10.4], [5.39, 3.82, 10.4], [5.39, 2.54, 12.19], [3.59, 3.81, 12.19], [3.59, 1.27, 12.19], [3.59, 0.0, 13.99], [5.39, 1.27, 13.99], [5.39, 3.81, 13.99], [5.39, 2.54, 15.79], [3.59, 3.81, 15.79], [3.59, 1.27, 15.79], [3.59, 0.0, 17.58], [5.39, 1.27, 17.58], [5.39, 3.81, 17.58], [5.39, 2.54, 19.38], [3.59, 3.81, 19.38], [3.59, 1.27, 19.38], [3.59, 10.11, 21.17], [5.42, 1.31, 21.3], [5.37, 3.88, 21.09], [5.4, 2.48, 22.94], [3.82, 3.78, 23.16], [3.38, 1.22, 23.06], [3.77, 10.1, 24.7], [5.49, 1.3, 24.57], [6.62, 4.48, 26.44], [3.59, 5.08, 7.04], [5.39, 6.31, 6.77], [5.39, 8.94, 6.77], [5.39, 7.62, 8.43], [3.59, 8.88, 8.61], [3.59, 6.35, 8.61], [3.59, 5.08, 10.48], [5.39, 6.35, 10.4], [5.39, 8.9, 10.4], [5.39, 7.62, 12.19], [3.59, 8.89, 12.19], [3.59, 6.35, 12.19], [3.59, 5.08, 13.99], [5.39, 6.35, 13.99], [5.39, 8.89, 13.99], [5.39, 7.62, 15.79], [3.59, 8.89, 15.79], [3.59, 6.35, 15.79], [3.59, 5.08, 17.58], [5.39, 6.35, 17.58], [5.39, 8.89, 17.58], [5.39, 7.62, 19.38], [3.59, 8.89, 19.38], [3.59, 6.35, 19.38], [3.61, 5.15, 21.16], [5.37, 6.41, 21.24], [5.4, 9.0, 21.03], [5.37, 7.46, 23.15], [3.71, 8.76, 22.88], [3.41, 6.3, 22.96], [3.35, 5.12, 24.78], [5.31, 5.94, 24.55], [5.44, 8.85, 24.82], [3.83, 8.66, 48.69], [1.57, 7.72, 49.23], [0.57, 8.43, 47.19], [5.49, 7.49, 47.19], [4.16, 8.43, 45.17], [1.69, 7.64, 45.19], [0.58, 8.42, 43.23], [5.5, 7.48, 43.23], [4.17, 8.43, 41.28], [1.71, 7.63, 41.27], [0.58, 8.42, 39.32], [5.5, 7.48, 39.32], [4.17, 8.43, 37.36], [1.71, 7.63, 37.36], [0.58, 8.42, 35.4], [5.5, 7.48, 35.4], [4.17, 8.43, 33.44], [1.71, 7.63, 33.44], [0.57, 8.43, 31.52], [5.49, 7.5, 31.47], [4.19, 8.46, 29.45], [1.76, 7.61, 29.57], [0.26, 8.56, 28.06], [5.47, 7.46, 27.49], [6.22, 1.88, 48.69], [3.96, 0.95, 49.23], [2.96, 1.66, 47.19], [0.7, 0.72, 47.19], [6.55, 1.66, 45.17], [4.08, 0.87, 45.19], [2.98, 1.65, 43.23], [0.71, 0.71, 43.23], [6.56, 1.66, 41.28], [4.11, 0.86, 41.27], [2.98, 1.65, 39.32], [0.71, 0.71, 39.32], [6.56, 1.66, 37.36], [4.11, 0.86, 37.36], [2.98, 1.65, 35.4], [0.71, 0.71, 35.4], [6.56, 1.66, 33.44], [4.11, 0.86, 33.44], [2.94, 1.67, 31.52], [0.66, 0.72, 31.41], [6.45, 1.66, 29.42], [4.01, 0.88, 29.57], [2.78, 1.74, 27.73], [0.51, 0.68, 27.36], [1.43, 5.27, 48.69], [6.36, 4.33, 49.23], [5.36, 5.05, 47.19], [3.09, 4.11, 47.19], [1.76, 5.05, 45.17], [6.48, 4.25, 45.19], [5.37, 5.03, 43.23], [3.11, 4.1, 43.23], [1.77, 5.04, 41.28], [6.5, 4.24, 41.27], [5.37, 5.03, 39.32], [3.11, 4.1, 39.32], [1.77, 5.04, 37.36], [6.5, 4.24, 37.36], [5.37, 5.03, 35.4], [3.11, 4.1, 35.4], [1.77, 5.04, 33.44], [6.5, 4.24, 33.44], [5.39, 5.05, 31.51], [3.12, 4.13, 31.44], [1.88, 5.04, 29.37], [6.64, 4.19, 29.68], [5.52, 5.08, 27.85], [3.3, 4.17, 27.39]], "largest_force_eV_per_A": 0.056}, "notes_on_the_results": {"warnings": ["The joined cell has rearranged, moving an atom of O in ZrO₂ by 2.3 Å, and another search could end elsewhere.", "The crystals have begun to react or mix, and the values include that. These atoms have lost at least half of their shortest bonds to their own crystal, and are bonded to the other: 2 O of ZrO₂ (from Zr to Ga)."]}, "run_times": ["structure search with the learned potential PET-MAD and D3 (204 atoms): 580 s on 16 vCPUs (AMD EPYC).", "r²SCAN+rVV10 potentials and edges of a bulk crystal in our DFT code, 2 runs (3 to 4 atoms): 3 to 5 s each on 16 vCPUs (AMD EPYC).", "HSE06 band edges of a bulk crystal in our DFT code, 2 runs (3 to 4 atoms): 7 to 8 s each on 16 vCPUs (AMD EPYC, Intel Xeon).", "r²SCAN+rVV10 relaxation of a slab in our DFT code, 5 runs (72 to 204 atoms): 33 to 609 s each on 16 vCPUs (AMD EPYC).", "r²SCAN+rVV10 single point of a slab in our DFT code, 5 runs (72 to 204 atoms): 35 to 173 s each on 16 vCPUs (AMD EPYC, Intel Xeon)."]}